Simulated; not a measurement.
{"property": "ideal tensile strength", "host": "TaC", "host_structure": "rock-salt", "load": "tension along [1 1 0]", "series": ["Ideal strengths of rock-salt TaC", "The ideal strength of rock-salt crystals in tension along [1 1 0]"], "definition": "The crystal is stretched along [1 1 0], which is z, with its atoms and the other five stresses relaxed. The x axis is along [0 0 1]. The ideal strength is the first peak of the true stress against the engineering strain, along a path that keeps the cell's periodicity and the symmetry that the load leaves. It is an upper bound for a crystal with no defects, and real ones usually fail far below it.", "method": "r²SCAN, PBEsol and RPBE each relaxed the crystal and followed its own path, in VASP 6.6.1 (a patched build), in a cell of 2 atoms with 6,859 k-points and Methfessel–Paxton smearing of 0.2 eV. All values are from plane waves to 600 eV and the PAW datasets Ta_sv_GW and C_GW_new. Stresses were corrected for the basis's Pulay stress. An optimiser of ours relaxed whatever the load's symmetry leaves free, until what was left should change the stress by about 1% or 0.02 GPa, though a point, even the peak, can be some 6% high where the crystal is about to give way. The highest point was then nudged, within that symmetry, and relaxed again more tightly. A fall of under 2% or 0.12 GPa isn't counted as a peak. The peak is the highest calculated point, so its strain can be off by half a step, and its stress can be about 2% low. The runs had no spin, and at the highest stress a start from parallel moments found no lower state. r²SCAN's path was tested near its highest stress, and further back if it was unstable there. The test took the phonons by finite displacements (Phonopy), at the 16 wavevectors of a supercell of 32 atoms with 216 k-points, and long waves in every direction from the elastic constants under that stress. It misses instabilities at other wavevectors, and any that has healed by that strain. Wavevectors are in the conventional cell's reciprocal vectors. A long wave's stiffness isn't given where a phonon at Γ is imaginary. There is no spin–orbit coupling, zero-point motion or temperature.", "known_errors": "On the cases calculated so far, the main method missed its check against published measurements, most of them taken from abstracts or at second hand: the limit in tension should be at least the strength of the best whiskers, nanowires and sheets, and was 2.4 times that at the median of 31 axes. But it was over 10% below in 5, mostly fcc metals along [1 1 0], whose measurements are themselves doubtful. Over all, the order was right in 84% of the pairs whose measurements differ by over 30%. In a sample of cases, a finer k-mesh with less smearing moved most peaks by under 1%, but several metals' by up to 7%. Where a curve pauses, the mesh can also decide whether that pause counts as the first peak, and so change the value severalfold. Single points in a second code, our DFT code, on the same structures gave most peak stresses within 2%, and all over 1 GPa within 6%. A metal's first slope is less certain than its peak. ", "peak_stress_GPa": {"r2SCAN": 63.4, "PBEsol": 65.7, "RPBE": 57.4}, "agreement": "The methods span 8.3 GPa, or 13% of their mean size.", "strain_at_the_peak_percent": {"r2SCAN": 37.5, "PBEsol": 37.5, "RPBE": 35.0}, "how_the_path_ends": {"r2SCAN, PBEsol and RPBE": "The stress passes through a smooth peak."}, "earlier_instability": "In r²SCAN the path becomes unstable at about 7.6% strain and 32.6 GPa, which is 51% of its highest stress, by a soft phonon at q = (0.5, -0.5, 0). Beyond that the crystal would leave this path. It may fail there, or turn into a less symmetric form that carries more, which wasn't followed.", "peak_stress_over_modulus_under_this_load_r2SCAN": 0.12, "unstrained_crystal": {"space_group": "Fm-3m (225)", "conventional_cell_to_which_the_indices_refer": {"r2SCAN": {"a_ang": 4.462}, "PBEsol": {"a_ang": 4.441}, "RPBE": {"a_ang": 4.496}}, "modulus_under_this_load_from_the_elastic_constants_r2SCAN_GPa": 531, "the_same_from_a_parabola_through_the_path's_first_three_points_r2SCAN_GPa": 533, "structure_r2SCAN": {"cell_ang": [[2.231, -1.577, 1.577], [2.231, 1.577, 1.577], [0.0, 0.0, 3.155]], "atoms_ang": ["Ta 0.000 0.000 0.000", "C 2.231 0.000 3.155"]}}, "path_r2SCAN": {"columns": ["strain_percent", "stress_GPa", "energy_meV_per_atom", "volume_change_percent", "strain_along_x_percent", "strain_along_y_percent", "the_Ta–C_bond_that_stretches_most_ang"], "rows": ["0.0 | 0.02 | 0.0 | 0.0 | 0.0 | 0.0 | 2.231", "1.0 | 5.24 | 1.8 | 0.5 | -0.1 | -0.4 | 2.238", "2.5 | 12.7 | 11.1 | 1.3 | -0.2 | -0.9 | 2.249", "5.0 | 23.2 | 41.9 | 2.6 | -0.6 | -1.7 | 2.269", "7.5 | 32.3 | 88.7 | 3.9 | -1.0 | -2.4 | 2.29", "10.0 | 39.8 | 148.9 | 5.1 | -1.4 | -3.1 | 2.313", "12.5 | 45.9 | 219.5 | 6.4 | -1.8 | -3.7 | 2.336", "15.0 | 50.4 | 298.2 | 7.7 | -2.2 | -4.3 | 2.36", "17.5 | 53.5 | 382.1 | 8.8 | -2.7 | -4.8 | 2.385", "20.0 | 55.1 | 468.7 | 9.9 | -3.2 | -5.4 | 2.41", "22.5 | 56.5 | 556.6 | 10.9 | -3.6 | -6.1 | 2.435", "25.0 | 58.1 | 646.2 | 12.1 | -4.0 | -6.6 | 2.462", "27.5 | 59.6 | 737.3 | 13.5 | -4.2 | -7.0 | 2.489", "30.0 | 61.3 | 830.1 | 14.8 | -4.5 | -7.5 | 2.517", "32.5 | 62.6 | 924.7 | 16.5 | -4.7 | -7.8 | 2.547", "35.0 | 63.2 | 1020.2 | 18.0 | -5.0 | -8.0 | 2.577", "37.5 | 63.4 | 1115.8 | 19.5 | -5.2 | -8.3 | 2.607", "40.0 | 63.1 | 1211.0 | 21.2 | -5.4 | -8.5 | 2.638", "42.5 | 62.2 | 1304.8 | 22.8 | -5.5 | -8.8 | 2.669", "45.0 | 61.1 | 1396.6 | 24.2 | -5.7 | -9.2 | 2.699"]}, "tests_of_stability_r2SCAN": {"columns": ["strain_percent", "lowest_phonon", "stiffness_of_the_softest_long_wave_GPa"], "rows": ["7.5 | 0.34 THz at q = (0.5, -0.5, 0) | 156.3", "10.0 | 1.57i THz at q = (0.5, -0.5, 0) | 131.4", "12.5 | 2.28i THz at q = (0.5, -0.5, 0) | 113.4", "20.0 | 3.06i THz at q = (0.5, -0.5, 0) | 32.7", "30.0 | 7.54i THz at Γ | –"]}, "path_PBEsol_strain_percent_and_stress_GPa": "0.0 0.0; 1.0 5.13; 2.5 12.4; 5.0 22.8; 7.5 31.9; 10.0 39.5; 12.5 45.7; 15.0 50.5; 17.5 53.6; 20.0 55.4; 22.5 57.3; 25.0 59.1; 27.5 60.9; 30.0 63.1; 32.5 64.7; 35.0 65.5; 37.5 65.7; 40.0 65.1; 42.5 64.3", "path_RPBE_strain_percent_and_stress_GPa": "0.0 0.01; 1.0 4.77; 2.5 11.5; 5.0 21.1; 7.5 29.4; 10.0 36.2; 12.5 41.7; 15.0 45.8; 17.5 48.6; 20.0 50.3; 22.5 51.7; 25.0 53.1; 27.5 54.4; 30.0 55.8; 32.5 56.9; 35.0 57.4; 37.5 57.4; 40.0 56.8; 42.5 55.7", "at_the_highest_stress_r2SCAN": {"space_group": "Immm (71)", "stresses_xx_yy_zz_yz_xz_xy_GPa_tension_positive": [0.02, -0.03, 63.4, 0.0, 0.0, 0.0], "bonds_in_the_cell_with_their_lengths_unstrained_and_here_ang": ["4 Ta–C: 2.23 to 2.61", "2 Ta–C: 2.23 to 2.12"], "structure": {"cell_ang": [[2.115, -1.446, 2.169], [2.115, 1.446, 2.169], [0.0, 0.0, 4.338]], "atoms_ang": ["Ta 0.000 0.000 0.000", "C 2.115 0.000 4.338"]}}, "run_times": ["r²SCAN relaxation of the crystal, in VASP (2 atoms): 151 s on 16 vCPUs (AMD EPYC).", "r²SCAN relaxations along the path, in VASP, 2 runs (2 atoms): 670 to 1,248 s each on 16 vCPUs (AMD EPYC).", "r²SCAN single point at the peak, and a trial of moments, in VASP (2 atoms): 315 s on 16 vCPUs (AMD EPYC).", "r²SCAN phonons and stiffness of the unstrained crystal, in VASP (32 atoms): 1,119 s on 32 vCPUs (AMD EPYC).", "r²SCAN phonons and stiffness of the strained crystal, in VASP, 5 runs (32 atoms): 1,985 to 3,806 s each on 32 vCPUs (AMD EPYC).", "PBEsol relaxation of the crystal, in VASP (2 atoms): 29 s on 16 vCPUs (AMD EPYC).", "PBEsol relaxations along the path, in VASP (2 atoms): 937 s on 16 vCPUs (AMD EPYC).", "RPBE relaxation of the crystal, in VASP (2 atoms): 34 s on 16 vCPUs (AMD EPYC).", "RPBE relaxations along the path, in VASP (2 atoms): 833 s on 16 vCPUs (Intel Xeon)."]}